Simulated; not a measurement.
{"reaction": "RuCl4 + CH3CH2I → Ru(C2H5)Cl4I", "what": "Oxidative addition in the gas: the metal inserts into the C–I bond of CH3CH2I.", "about": "One reaction of two uncharged molecules in the gas. The first is a precursor for atomic layer or chemical vapour deposition, a fragment of one or the product of its earlier exchanges, and the other a co-reactant, etchant, by-product or radical that it may meet. Such reactions run where doses overlap, and are only analogues of those on a surface. The reaction was listed by rule, so the same pair may react faster in another way, and its molecules may never have been made. Each is taken as a monomer, though some, such as BH3 and many of Al's, dimerise. Formulas show which atoms are joined, and no multiple bonds.", "method": {"program": "PySCF 2.15.1, in Gaussian basis sets with density fitting. Elements beyond Kr have scalar-relativistic core potentials, and lighter ones no relativity.", "search": "The learned potential OrbMol-v2 searched each molecule's shapes, conformers and spins. It sought the path from random guesses with the bonds half made, and by drawing the free molecules together, and followed each saddle down on both sides. Isomers of one complex are taken to interconvert freely.", "structures": "The lowest few forms of each molecule and the lowest path's saddles were relaxed in ωB97X-D3(BJ), in def2-TZVP with def2-SVP on C and H. So were that path's intermediates, and the reactants' complex and the deepest one where the potential binds them by over 34 kJ/mol, in one whole spin. That functional also gave the harmonic vibrations (by finite differences), the dipoles, the Mayer bond orders and the Hirshfeld charges, whose free atoms are spherical, spin-restricted Hartree–Fock ones. A structure that is marked as repeated is ωB97X-V's instead, as are its vibrations.", "energies": "Single points on those structures in def2-TZVPD, with no counterpoise correction. ωB97M-V is the main method, and each molecule has the spin that is lowest in it. Open shells are unrestricted, and so is a singlet saddle, pair's complex or molecule with a partly filled d shell, where ωB97X-D3(BJ) finds that lower. Those states were tested for stability only in that functional, from which the others start. The d⁰ molecules of Cr, Ru and Os were tested too, unless a doubt says otherwise, but are taken as open shells only where all four functionals prefer that by 8 kJ/mol or more, since exact exchange favours it. Other singlet molecules are restricted and untested. r²SCAN has no exact exchange, and usually puts barriers too low. Spin–orbit coupling is left out, but for the levels of free O, OH and halogen atoms, which are from separate first-order PBE0 runs in our DFT code.", "thermal_terms": "Ideal gases at 1 bar, of rigid rotors with unscaled harmonic vibrations, each in one conformer. The entropy of modes under about 100 cm⁻¹ is damped by Grimme's formula. All the methods share these terms."}, "known_errors": ["Against measurements on small molecules, ωB97M-V missed three of our five marks. Its reaction enthalpies are off by 7 kJ/mol on average (8%) in 27 cases with no transition metal, which passed, and by 20 (24%) in 14 with one, which missed. Its 16 rates of abstraction are off threefold on average, which passed. Its 12 other rates are off twentyfold, and their changes between like cases by 106%, which missed. The worst are its only two of transition metals: Ti(NMe2)4 with NH3 is ten million times too slow, for no known reason, and Fe(CO)4 with H2, which changes spin, 20,000 times too fast. Its 20 activation energies are off by 7 kJ/mol (42%), which missed. In that order CCSD(T), which lacks that Ti case, is off by 6%, 16%, elevenfold, eightfold and 21%. Four more cases have no calculated rate. Nearly all the rates are of silanes and germanes, and none is of Mo, W, Ru, Rh or Ir, nor of an exchange between centres, a silylation, an addition to an oxo or a transfer of O.", "In 47 random cases with a rate, most of them small, a separate search from other random starts gave one over ten times higher in 1 (2%), by 300,000 times, and over ten times lower in 2.", "DFT refines only the potential's lowest saddle for a stage, unless that fails. "], "caution": "Some of these results are doubtful; see the notes after them.", "molecules": {"RuCl4": {"spin": "singlet", "other_spins_over_it_kJ_mol": {"quintet": {"ωB97M-V": 25.2, "PW6B95-D3(BJ)": 20.9, "PBE0-D3(BJ)": 6.1, "r²SCAN-D4": -11.8}, "triplet": {"ωB97M-V": 33.0, "PW6B95-D3(BJ)": 28.4, "PBE0-D3(BJ)": 22.0, "r²SCAN-D4": 18.0}}, "charges_e": ["Ru +0.51"], "dipole_D": 0.01, "symmetry_number": 12}, "CH3CH2I": {"spin": "singlet", "reacting_bonds": ["C–I 2.13 Å, order 1.03"], "charges_e": ["C -0.08"], "dipole_D": 1.91, "symmetry_number": 1}, "Ru(C2H5)Cl4I": {"repeated": "So it was repeated in ωB97X-V, which gave any structure and vibrations here. ", "spin": "triplet", "reacting_bonds": ["Ru–C 2.11 Å, order 0.90", "Ru–I 3.26 Å, order 0.22"], "charges_e": ["Ru +0.56"], "dipole_D": 2.62, "symmetry_number": 1}}, "the_parted_bond_in_the_product": "C–I 5.30 Å, order 0.04", "reaction_enthalpy_at_298_K_kJ_mol": {"ωB97M-V": 79.7, "PW6B95-D3(BJ)": 68.0, "PBE0-D3(BJ)": 57.3, "r²SCAN-D4": 17.9, "range": "61.8 kJ/mol, 111% of their mean size", "signs": "agree"}, "of_which_zero_point_kJ_mol": 0.4, "reaction_entropy_at_298_K_J_mol_K": -147.0, "ωB97M-V_reaction_free_energy_at_1_bar_kJ_mol": {"100 °C": 135.4, "200 °C": 151.1, "300 °C": 166.7, "400 °C": 182.1}, "paths": [{"whole_spin": "singlet", "tries": 240, "path": "None was found, which doesn't show that the reaction is slow."}, {"whole_spin": "triplet", "tries": 240, "path": "None was found, which doesn't show that the reaction is slow."}], "doubts": ["Only side-on paths were sought, and none by attack on the carbon's back or by radicals.", "Some of these results are doubtful; see the notes after them."], "notes_on_the_results": {"caution": ["No singlet minimum was found for Ru(C2H5)Cl4I. In ωB97X-D3(BJ) every such start rearranged, the best to a form at least 189 kJ/mol lower, in which a new C–Cl bond has formed and a ligand has left the Ru. So the values below are for a high-lying triplet, and not for what the pair would really form."], "doubts": ["RuCl4 is lower as a quintet in r²SCAN-D4 (12 kJ/mol), but every method's values are for the singlet.", "Ru(C2H5)Cl4I mixes spins (⟨S²⟩ is 3.04 in ωB97M-V, for 2), so one determinant describes it poorly, and nothing was projected out.", "In ωB97X-D3(BJ) Ru(C2H5)Cl4I has a singlet form at least 189 kJ/mol lower, in which a new C–Cl bond has formed and a ligand has left the Ru, so it may not last."]}, "run_times": ["search over shapes, conformers and spins, with the learned potential OrbMol-v2, 3 runs (5 to 13 atoms): 19 to 102 s each on 4 vCPUs (AMD EPYC).", "ωB97X-D3(BJ) relaxations and vibrations, and single points in four functionals, in PySCF (5 atoms): 3,400 s on 16 vCPUs (AMD EPYC).", "ωB97X-D3(BJ) relaxations and vibrations, and single points in four functionals, in PySCF (8 atoms): 100 s on 4 vCPUs (AMD EPYC).", "ωB97X-D3(BJ) relaxations and vibrations, and single points in four functionals, in PySCF (13 atoms): 12,437 s on 8 vCPUs (AMD EPYC).", "search for a reaction's path, with the learned potential OrbMol-v2, 4 runs (13 atoms): 243 to 581 s each on 16 vCPUs (AMD EPYC, Intel Xeon).", "ωB97X-V relaxations and vibrations, and single points in four functionals, in PySCF (13 atoms): 2,653 s on 32 vCPUs (AMD EPYC)."]}